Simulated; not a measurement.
{"formula": "GaSb3(PO4)6", "space_group": "R3", "property": "band gap", "method": {"name": "HSE06, without phonons or spin–orbit coupling, but for the values that name the coupling", "program": "dft"}, "notes": ["HSE06's band edges were sought on its k-mesh, at points where the ground state's bands lie at or near their edges, and where its own levels pointed to a narrower gap. So a place that symmetry doesn't fix is usually taken from those bands, and is only rough.", "The change that spin–orbit coupling makes to the gap is from HSE06 made self-consistent with it.", "Coordinates of k are in the reciprocal axes of the conventional cell."], "structure": {"cell": {"a": 8.265, "c": 22.303}, "sites": [["Ga", "3a", 0, 0, 0.0005], ["Sb", "3a", 0, 0, 0.21], ["Sb", "3a", 0, 0, 0.5082], ["Sb", "3a", 0, 0, 0.7161], ["P", "9b", 0.0043, 0.7096, 0.6086], ["P", "9b", 0.0499, 0.3808, 0.7745], ["O", "9b", 0.007, 0.1975, 0.0504], ["O", "9b", 0.0347, 0.8322, 0.9491], ["O", "9b", 0.0833, 0.8608, 0.5587], ["O", "9b", 0.0885, 0.8651, 0.2596], ["O", "9b", 0.1468, 0.6846, 0.334], ["O", "9b", 0.1658, 0.467, 0.4371], ["O", "9b", 0.1926, 0.4424, 0.8269], ["O", "9b", 0.1952, 0.4452, 0.1244]], "relaxed_in": "r²SCAN", "starting_structure": "a guess, made by putting other elements into another crystal's structure, and relaxing or resizing it with learned potentials"}, "values": {"band_gap_eV": 4.9, "gap_type": "indirect", "valence_top_at": "near k = (0, 0, 0.6)", "conduction_bottom_at": "Γ", "least_direct_gap_eV": 4.94, "least_direct_gap_at": "Γ", "band_gap_with_spin_orbit_eV": 4.9, "least_direct_gap_with_spin_orbit_eV": 4.94}, "ground_state": {"method": "r²SCAN", "program": "dft", "energy_above_hull_meV_per_atom": 0, "band_gap_eV": 3.75, "band_gap_with_spin_orbit_eV": 3.75, "magnetic_order": "none"}, "notes_on_the_results": {"notes": ["At their nearest, the two edges' k-points lie 0.17 Å⁻¹ apart."], "on_the_method": {"known_error": "In our tests on crystals other than halides to which it gave 4 to 6 eV, HSE06 missed 14 measured band gaps by 0.4 eV on average, nearly always too narrow, and 28 edges of absorption by as much, either way."}}, "run_times": {"this_property": ["HSE06 single point with band energies, 2 runs (34 atoms): 29 s (2×2×2 k-mesh, bands at 1 k-point) and 55 s (16 k-points, bands at 3 k-points) on 16 vCPUs (AMD EPYC).", "HSE06+SOC single point with band energies (34 atoms, 2×2×2 k-mesh, bands at 1 k-point): 2.3 min on 32 vCPUs (AMD EPYC).", "Together these used 96 vCPU-minutes."]}}